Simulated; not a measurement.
{"step": "MoO2(CH3)Cl* → MoO2Cl* + CH3*", "face": "Mo(110)", "method": "r²SCAN+rVV10 single points in two plane-wave PAW programs, our DFT code and VASP 6.6.1 (at 600 eV, mostly on its GW or hard potentials, with real-space projectors and from a rough start in RPBE), on a saddle and the minima on its two sides, as rev-vdW-DF2 made them from a learned potential's path. They share the slab of 64 atoms, the k-mesh and the smearing. Both values are without spin, so that they can be compared. rev-vdW-DF2 found no moment at the saddle, though r²SCAN may have a lower, magnetic state. The minima needn't be the lowest states of the reactants and products, and a star marks what is adsorbed. This tests the programs, and says nothing of the functional's own error.", "bonded": {"before": "Mo to 4 Mo; C to 2 Mo; H to 1 Mo; Cl to 3 Mo; O to 2 Mo; O to 3 Mo", "top": "Mo to 4 Mo; C to 3 Mo; H to 1 Mo; Cl to 3 Mo; O to 2 Mo; O to 3 Mo", "after": "Mo to 4 Mo; C to 3 Mo; H to 1 Mo; Cl to 3 Mo; O to 2 Mo; O to 3 Mo"}, "top_above_the_minimum_before_it_eV": {"our DFT code": 0.286, "VASP": 0.285, "difference": "0.001 eV, 0.4% of their mean size"}, "top_above_the_minimum_after_it_eV": {"our DFT code": 0.019, "VASP": 0.018, "difference": "0.001 eV, of values near zero"}, "run_times": ["r²SCAN+rVV10 single point on a slab in our DFT code, with a search for lower electronic states, 3 runs (72 atoms): 126 to 255 s each on 16 vCPUs (AMD EPYC)."]}